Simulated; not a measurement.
{"series": "Adsorption of AcOH on rutile TiO₂(110)", "what_changes": "how the surface is ended", "about": "These values are gathered from the members' own records, and the series may have further members that aren't given here. A pair of members is compared in the methods that have both. The methods disagree on it if two put it in opposite orders, each by more than any stated margin, and it's otherwise too close to tell if one is within that margin. Signs are counted likewise. A percentage is null where the mean size is within the margin. Agreement between methods doesn't show that they're right.", "quantities": [{"quantity": "adsorption energy, in eV", "methods_and_checks": ["Plane-wave PAW DFT, with one adsorbate in a periodic slab's cell. A learned potential proposed the poses, r²SCAN+rVV10 relaxed the best, and the other functionals took its lowest structure, which they relaxed again on metals and left as it was elsewhere, so another form may be lower in them. Each value is for the lowest structure found in which the adsorbate stays whole, counted from the clean slab and the free adsorbate, and is negative for binding. A member that reacted in every start, or in effect in its lowest structure, is missing. Reactions weren't searched for and no barrier was calculated, so a member with no remark on a lower product may be only metastable too. Members can also differ in their cell, as each one's coverage shows, and unlike surfaces in their slab's thickness and in how fully they're ended."], "members": [{"member": "bare rutile TiO₂(110)", "note": "0.9 per nm²; O bonded to the surface's Ti at 2.04 Å, hydrogen-bonded; the search also met a lower product of a reaction, at -2.32 eV in r²SCAN+rVV10", "r²SCAN+rVV10": -1.56, "rev-vdW-DF2": -1.36, "RPBE-D3": -1.13, "HSE06-D3": -1.55, "ωB97M-V": -1.5}, {"member": "chlorinated rutile TiO₂(110), with 2.6 terminal Cl and 2.6 bridging Cl per nm²", "note": "0.9 per nm²; O bonded to the surface's Ti at 2.19 Å, hydrogen-bonded; its class is unchecked against measurements", "r²SCAN+rVV10": -1.73, "rev-vdW-DF2": -1.45, "RPBE-D3": -1.1, "HSE06-D3": -1.64, "ωB97M-V": -1.77}, {"member": "fluorinated rutile TiO₂(110), with 5.2 terminal F and 5.2 bridging F per nm²", "note": "0.9 per nm²; O bonded to the surface's Ti at 2.09 Å, hydrogen-bonded; counted from a metastable form of the clean slab; its class is unchecked against measurements", "r²SCAN+rVV10": -0.6, "rev-vdW-DF2": -0.39, "RPBE-D3": -0.1, "HSE06-D3": -0.48, "ωB97M-V": -0.53}], "agreement": {"margin": 0.05, "all methods": {"on_each_member's_sign": {"agree": 3, "disagree": 0}, "on_each_pair's_order": {"agree": 2, "disagree": 0, "too_close_to_tell": 1}}, "rev-vdW-DF2 against r²SCAN+rVV10": {"on_each_member's_sign": {"agree": 3, "disagree": 0}, "on_each_pair's_order": {"agree": 3, "disagree": 0}, "mean_difference": 0.23, "mean_absolute_difference_as_percent_of_the_mean_size": 17.7, "mean_absolute_difference_in_changes_between_members_as_percent_of_their_mean_size": 7.1}, "RPBE-D3 against r²SCAN+rVV10": {"on_each_member's_sign": {"agree": 3, "disagree": 0}, "on_each_pair's_order": {"agree": 2, "disagree": 0, "too_close_to_tell": 1}, "mean_difference": 0.52, "mean_absolute_difference_as_percent_of_the_mean_size": 40.1, "mean_absolute_difference_in_changes_between_members_as_percent_of_their_mean_size": 17.7}, "HSE06-D3 against r²SCAN+rVV10": {"on_each_member's_sign": {"agree": 3, "disagree": 0}, "on_each_pair's_order": {"agree": 3, "disagree": 0}, "mean_difference": 0.0733, "mean_absolute_difference_as_percent_of_the_mean_size": 5.7, "mean_absolute_difference_in_changes_between_members_as_percent_of_their_mean_size": 9.7}, "ωB97M-V against r²SCAN+rVV10": {"on_each_member's_sign": {"agree": 3, "disagree": 0}, "on_each_pair's_order": {"agree": 3, "disagree": 0}, "mean_difference": 0.03, "mean_absolute_difference_as_percent_of_the_mean_size": 4.4, "mean_absolute_difference_in_changes_between_members_as_percent_of_their_mean_size": 9.7}}}]}